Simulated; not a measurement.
{"subject": "Diffusion of O along the coincidence interface of Ir(111) with O-terminated α-quartz SiO2(0001)", "series": ["Solutes and the host's own atoms diffusing along the coincidence interface of Ir(111) with O-terminated α-quartz SiO2(0001), in which the moving element changes", "Diffusion of O along interfaces of Ir (fcc), in which the liner or cap changes"], "method": "Plane-wave PAW r²SCAN, at a cutoff of 570 eV, with no spin–orbit coupling, zero-point energy, tunnelling or entropy. The periodic cell has 146 sites and one defect, 9.8 Å from its images. Its size is fixed, as are the atoms at its second interface, 12.7 Å away through the Ir and 11.2 Å on the other side. The perfect crystal's cell has 108 sites, and meshes that are about as dense. A learned potential proposed the defect's forms and the hops between them, some of several atoms at once, from 4.5 Å into the Ir, where heights are negative, to 1.0 Å beyond the interface. The guest wasn't tried on the sites of the SiO2 or inside that, where it may lie lower. An optimiser of ours then relaxed on r²SCAN's forces the forms that might be lowest, and the forms and saddles of the lowest routes, aiming at 0.03 eV/Å, on 6 k-points and with a Gaussian smearing of 0.25 eV. Those runs had no spin. Hops in which atoms pass from site to site in a ring round the cell were left out. Each relaxed hop was traced from end to end, in steps that move no atom by more than about 1 Å, so a short one may have no points but its ends and its top. No frequencies were calculated. Each energy is a single point on 31 k-points, with a search for lower electronic states, extrapolated from a smearing of 0.15 eV. There the program solves a few k-points and interpolates to the rest, and the search's trials take a coarser mesh. The other methods are such single points on r²SCAN's deciding structures, on 31 k-points, scaled to their own volume of Ir: PBEsol (510 eV, lengths × 0.9959) and RPBE (510 eV, lengths × 1.011). Lengths, charges and moments are r²SCAN's. A route is a chain of hops that carries O on without end, at least partly along the named direction, and its migration barrier is its highest point over that defect's lowest form. Each activation energy counts from the lowest state in its own cell, so where the interface binds the mover it can have a higher one than the crystal and still carry more. An activation energy adds the cost of forming that defect from the lowest state of O in the same cell, with the host's atoms taken from or given to the perfect crystal. O was made to travel only as an interstitial.", "known_errors": "In random cases without a gap, a second search, twice as hard and on another potential, changed the easiest direction's value by 0.03 eV on average (2% of the mean value), and by over 0.1 eV in 4 of 32, and the other direction's by 0.02 eV on average (1% of the mean value), and by over 0.1 eV in 3 of 32. In tests, mostly of metals' grain boundaries, a new search in a cell of about twice the area changed the easiest direction's value by 0.15 eV on average (8% of the mean value), and by over 0.1 eV in 7 of 12, and the other direction's by 0.13 eV on average (6% of the mean value), and by over 0.1 eV in 3 of 11. One ordered boundary or interface at 0 K isn't a real one, which is more disordered and has many routes.", "lab_check": "This sort missed its lab check, of activation energies along wires' interfaces. Differences between liners or caps were off by 0.39 eV, or 128% of their measured size. Real liners and caps are often amorphous, and ours are crystals.", "clean_interface": {"method": "r²SCAN", "surface_cells_of_wire_and_partner": [13, 4], "angle_between_their_shortest_lattice_vectors_deg": 13.9, "wire_strain_percent": 0, "partner_principal_strains_percent": [-0.4, -0.4], "wire_thickness_A": 12.7, "partner_thickness_A": 11.1, "wire_atoms_in_a_full_layer": 13, "wire_atoms_added_at_the_interface": 0, "wires_outer_layers": [{"atoms": 13, "spacing_from_the_partners_first_layer_A": 1.86}], "pairs_across_the_interface": {"Ir-O": {"shortest_A": 1.94, "within_2.48_A": {"pairs_per_nm2": 14.4, "mean_A": 2.1}}, "Ir-Si": {"shortest_A": 3.01, "within_3.02_A": {"pairs_per_nm2": 1.2, "mean_A": 3.01}}}, "work_of_parting_one_layer_within_the_wire_J_m2": 5.17, "partner": "Every layer of it has distorted, by 0.25 to 0.74 Å.", "found_by": "learned potentials' searches over translations and the number of the wire's atoms, with the lowest forms relaxed in r²SCAN. The orientation and termination were chosen, and the interface was kept sharp."}, "doubts": ["Some of these results are doubtful; see the notes after them."], "in_the_perfect_crystal": [{"defect": "O on a site", "searched": {"PET-MAD": {"starts": 5, "forms": 1}, "r²SCAN": {"forms": 1}}, "forms": [{"form": "A", "O": {"neighbours_A": {"Ir": [1.98, 1.98, 1.98]}, "next_atom_beyond_those_A": 2.99, "Voronoi_volume_A3": 13.6, "from_the_nearest_Ir_site_A": 1.2, "Bader_charge_e": -0.85}, "over_the_lowest_form_eV": {"r²SCAN": 0.0}}], "lowest_form_over_the_lowest_state_of_O_here_eV": {"r²SCAN": 0.0, "PBEsol": 0.0, "RPBE": 0.0}}, {"defect": "O as an interstitial", "searched": {"PET-MAD": {"starts": 23, "forms": 2, "paths": 8}, "r²SCAN": {"forms": 2, "paths": 2}}, "forms": [{"form": "A", "O": {"neighbours_A": {"Ir": [1.94, 1.94, 1.94, 1.94]}, "next_atom_beyond_those_A": 3.19, "Voronoi_volume_A3": 10.7, "Bader_charge_e": -0.95}, "over_the_lowest_form_eV": {"r²SCAN": 0.0}}, {"form": "B", "O": {"neighbours_A": {"Ir": [1.91, 1.92, 2.1, 2.11, 2.46, 2.48]}, "next_atom_beyond_those_A": 2.92, "Voronoi_volume_A3": 9.6, "Bader_charge_e": -0.93}, "over_the_lowest_form_eV": {"r²SCAN": 2.51}}], "lowest_form_over_the_lowest_state_of_O_here_eV": {"r²SCAN": 0.3, "PBEsol": 0.3, "RPBE": 0.42}, "main_hops": [{"hop": 1, "between_forms": ["A", "B"], "atoms_that_move_A": [["O", 1.28]], "O_at_the_top": {"neighbours_A": {"Ir": [1.91, 1.91, 1.91]}, "next_atom_beyond_those_A": 2.51, "Voronoi_volume_A3": 9.9, "Bader_charge_e": -0.94}, "top_over_its_two_ends_eV": {"r²SCAN": [2.56, 0.05]}, "top_over_the_lowest_form_eV": {"r²SCAN": 2.56}}], "lowest_route_in_any_direction": {"hops_in_a_repeat": 2, "repeat_A": 2.72, "highest_hop": 1, "migration_barrier_eV": {"r²SCAN": 2.56, "PBEsol": 2.35, "RPBE": 2.21}}}], "at_the_interface": [{"defect": "O on a site", "searched": {"PET-MAD": {"starts": 42, "forms": 28}, "r²SCAN": {"forms": 1}}, "forms": [{"form": "A", "O": {"height_A": -0.17, "neighbours_A": {"Ir": [1.85, 1.98]}, "next_atom_beyond_those_A": 2.45, "Voronoi_volume_A3": 14.0, "from_the_nearest_Ir_site_A": 1.61, "Bader_charge_e": -0.79}, "over_the_lowest_form_eV": {"r²SCAN": 0.0}}], "lowest_form_over_the_lowest_state_of_O_here_eV": {"r²SCAN": 0.13, "PBEsol": 0.06, "RPBE": 0.0}}, {"defect": "O as an interstitial", "searched": {"PET-MAD": {"starts": 223, "forms": 113, "paths": 394}, "r²SCAN": {"forms": 12, "paths": 7, "further_tops_looked_at": 14}}, "forms": [{"form": "A", "O": {"height_A": 0.15, "neighbours_A": {"Ir": [1.95, 2.02, 2.03]}, "next_atom_beyond_those_A": 2.54, "Voronoi_volume_A3": 11.9, "Bader_charge_e": -0.86}, "over_the_lowest_form_eV": {"r²SCAN": 0.0}}, {"form": "B", "O": {"height_A": 0.1, "neighbours_A": {"Ir": [1.98, 1.99, 2.02]}, "next_atom_beyond_those_A": 2.59, "Voronoi_volume_A3": 13.1, "Bader_charge_e": -0.85}, "atoms_between_sites": ["O", "O", "O", "O", "O", "O"], "host_atoms_well_off_their_sites": 5, "over_the_lowest_form_eV": {"r²SCAN": 0.21}}, {"form": "C", "O": {"height_A": 0.01, "neighbours_A": {"Ir": [1.95, 1.97, 2.01]}, "next_atom_beyond_those_A": 2.48, "Voronoi_volume_A3": 12.6, "Bader_charge_e": -0.85}, "over_the_lowest_form_eV": {"r²SCAN": 0.37}}, {"form": "D", "O": {"height_A": 0.02, "neighbours_A": {"Ir": [1.94, 1.98, 1.99]}, "next_atom_beyond_those_A": 2.44, "Voronoi_volume_A3": 12.0, "Bader_charge_e": -0.84}, "over_the_lowest_form_eV": {"r²SCAN": 0.62}}, {"form": "E", "O": {"height_A": 0.09, "neighbours_A": {"Ir": [1.95, 1.96, 2.03]}, "next_atom_beyond_those_A": 2.41, "Voronoi_volume_A3": 12.2, "Bader_charge_e": -0.83}, "atoms_between_sites": ["O", "O"], "host_atoms_well_off_their_sites": 1, "over_the_lowest_form_eV": {"r²SCAN": 0.78}}, {"form": "F", "O": {"height_A": 0.81, "neighbours_A": {"Ir": [1.75]}, "next_atom_beyond_those_A": 2.48, "Voronoi_volume_A3": 14.1, "Bader_charge_e": -0.61, "moment_muB": 0.35}, "atoms_between_sites": ["O", "O"], "host_atoms_well_off_their_sites": 1, "over_the_lowest_form_eV": {"r²SCAN": 0.88}}], "lowest_form_over_the_lowest_state_of_O_here_eV": {"r²SCAN": 0.0, "PBEsol": 0.0, "RPBE": 0.19}, "main_hops": [{"hop": 1, "between_forms": ["C", "F"], "atoms_that_move_A": [["O", 1.69]], "O_at_the_top": {"height_A": 0.61, "neighbours_A": {"Ir": [1.79]}, "next_atom_beyond_those_A": 2.46, "Voronoi_volume_A3": 13.6, "Bader_charge_e": -0.72}, "top_over_its_two_ends_eV": {"r²SCAN": [0.91, 0.4]}, "top_over_the_lowest_form_eV": {"r²SCAN": 1.28}}, {"hop": 2, "between_forms": ["A", "F"], "atoms_that_move_A": [["O", 4.13], ["O", 0.87]], "O_at_the_top": {"height_A": 0.49, "neighbours_A": {"Ir": [1.95, 1.96]}, "next_atom_beyond_those_A": 2.48, "Voronoi_volume_A3": 14.7, "Bader_charge_e": -0.76}, "top_over_its_two_ends_eV": {"r²SCAN": [1.29, 0.4]}, "top_over_the_lowest_form_eV": {"r²SCAN": 1.29}}, {"hop": 3, "between_forms": ["D", "A"], "atoms_that_move_A": [["O", 2.64]], "O_at_the_top": {"height_A": 0.42, "neighbours_A": {"Ir": [1.91, 1.95]}, "next_atom_beyond_those_A": 2.52, "Voronoi_volume_A3": 13.2, "Bader_charge_e": -0.74, "moment_muB": 0.23}, "top_over_its_two_ends_eV": {"r²SCAN": [0.69, 1.31]}, "top_over_the_lowest_form_eV": {"r²SCAN": 1.31}}, {"hop": 4, "between_forms": ["B", "E"], "atoms_that_move_A": [["O", 2.55], ["O", 1.08], ["O", 1.03], ["O", 0.99], ["O", 0.97], ["O", 0.87]], "O_at_the_top": {"height_A": 0.67, "neighbours_A": {"Ir": [1.78]}, "next_atom_beyond_those_A": 2.41, "Voronoi_volume_A3": 13.1, "Bader_charge_e": -0.64}, "top_over_its_two_ends_eV": {"r²SCAN": [1.3, 0.74]}, "top_over_the_lowest_form_eV": {"r²SCAN": 1.51}}], "lowest_route_along_[-101]": {"highest_hop": 4, "migration_barrier_eV": {"r²SCAN": 1.51, "PBEsol": 1.17, "RPBE": 1.04}}, "lowest_route_along_[1-21]": {"highest_hop": 4, "migration_barrier_eV": {"r²SCAN": 1.51, "PBEsol": 1.17, "RPBE": 1.04}}}], "result": {"in the perfect crystal": {"carried_in_r²SCAN_by": "O as an interstitial", "activation_energy_eV": {"r²SCAN": 2.86, "PBEsol": 2.65, "RPBE": 2.63}}, "along [-101]": {"carried_in_r²SCAN_by": "O as an interstitial", "activation_energy_eV": {"r²SCAN": 1.51, "PBEsol": 1.17, "RPBE": 1.23}}, "along [1-21]": {"carried_in_r²SCAN_by": "O as an interstitial", "activation_energy_eV": {"r²SCAN": 1.51, "PBEsol": 1.17, "RPBE": 1.23}}, "segregation_energy_eV_negative_if_bound": {"r²SCAN": -2.92, "PBEsol": -3.05, "RPBE": -2.82}, "easiest_top_over_the_lowest_state_in_the_perfect_crystal_eV": {"r²SCAN": -1.41, "PBEsol": -1.88, "RPBE": -1.6}, "easiest_direction_less_the_perfect_crystal_eV": {"r²SCAN": -1.35, "PBEsol": -1.48, "RPBE": -1.4}, "agreement": "The methods agree on the sign. In r²SCAN, PBEsol and RPBE the activation energy is lower along the interface. They span 0.13 eV, or 9% of the largest.", "with_the_segregation_energy_counted": {"about": "That difference plus the segregation energy is the change in the activation energy of the flux of O, while it's dilute and in equilibrium with the perfect crystal. A strongly bound one soon fills its sites, and then gains less.", "easiest_direction_less_the_perfect_crystal_eV": {"r²SCAN": -4.27, "PBEsol": -4.53, "RPBE": -4.23}, "agreement": "The methods agree on the sign. In r²SCAN, PBEsol and RPBE that flux has a lower activation energy along the interface. They span 0.30 eV, or 7% of the largest."}, "log10_rates": {"about": "The common logarithm of (kT/h) exp(−E/kT), per second, with that activation energy as E. The prefactor is assumed, and entropies and correlation are left out, so it may be off by a few powers of ten.", "at_100_C": {"easiest direction": {"r²SCAN": -7.5, "PBEsol": -2.9, "RPBE": -3.7, "spread": 4.6}, "perfect crystal": {"r²SCAN": -25.7, "PBEsol": -22.9, "RPBE": -22.6, "spread": 3.1}}, "at_400_C": {"easiest direction": {"r²SCAN": 1.8, "PBEsol": 4.4, "RPBE": 3.9, "spread": 2.6}, "perfect crystal": {"r²SCAN": -8.3, "PBEsol": -6.7, "RPBE": -6.5, "spread": 1.8}}}}, "structures": {"of": "O as an interstitial, at the interface, relaxed in r²SCAN", "cell_A": [[9.5154, 2.3545, 0.0], [-6.7967, 7.0634, 0.0], [0.8996, 0.0481, 23.8872]], "interface_at_z_A": 11.94, "symbols": "Ir Ir Ir Ir Ir Ir Ir Ir Ir Ir Ir Ir Ir Si Si Si Si O O O O O O O O Ir Ir Ir Ir Ir Ir Ir Ir Ir Ir Ir Ir Ir Ir Ir Ir Ir Ir Ir Ir Ir Ir Ir Ir Ir Ir Ir Ir Ir Ir Ir Ir Ir Ir Ir Ir Ir Ir Ir Ir Ir Ir Ir Ir Ir Ir Ir Ir Ir Ir Ir Ir Ir Ir Ir Ir Ir Ir Ir Ir Ir Ir Ir Ir Ir O O O O O O O O Si Si Si Si O O O O O O O O Si Si Si Si O O O O O O O O Si Si Si Si O O O O O O O O Si Si Si Si O O O O O O O O O", "lowest_form_A": [[-5.23, 6.78, 23.82], [-0.68, 2.0, 0.01], [-2.09, 4.31, 0.05], [-2.53, 6.75, 23.87], [1.99, 2.03, 0.01], [0.62, 4.4, 0.06], [-0.79, 6.67, 0.04], [4.71, 2.02, 0.02], [4.2, 4.46, 23.78], [2.86, 6.81, 23.87], [7.37, 2.01, 0.01], [6.94, 4.45, 23.86], [4.71, 6.74, 0.04], [6.92, 3.02, 21.11], [3.66, 5.94, 20.97], [1.98, 1.24, 21.06], [-1.11, 5.53, 21.12], [6.95, 1.86, 22.28], [3.87, 4.54, 21.79], [-5.1, 6.9, 21.82], [-1.07, 4.18, 21.99], [-1.36, 6.79, 22.16], [1.69, 2.42, 22.22], [2.85, 6.95, 21.95], [6.92, 4.42, 21.89], [-4.82, 5.97, 2.14], [0.63, 1.24, 2.19], [-0.73, 3.59, 2.2], [-2.11, 5.94, 2.21], [3.34, 1.26, 2.14], [2.01, 3.61, 2.18], [0.63, 5.97, 2.13], [-0.74, 8.31, 2.23], [4.69, 3.61, 2.12], [3.33, 5.96, 2.15], [1.99, 8.32, 2.12], [7.42, 3.61, 2.12], [6.04, 5.94, 2.17], [-3.46, 5.18, 4.38], [-4.82, 7.52, 4.38], [0.63, 2.81, 4.39], [-0.74, 5.16, 4.38], [-2.09, 7.52, 4.41], [3.34, 2.8, 4.38], [1.98, 5.16, 4.39], [0.62, 7.52, 4.39], [6.05, 2.81, 4.39], [4.69, 5.16, 4.38], [3.35, 7.51, 4.4], [8.78, 2.81, 4.36], [-2.1, 2.81, 4.36], [-2.1, 4.38, 6.61], [-3.45, 6.74, 6.64], [1.98, 2.03, 6.62], [0.63, 4.4, 6.6], [-0.72, 6.74, 6.6], [4.7, 2.03, 6.62], [3.34, 4.38, 6.62], [2.0, 6.74, 6.58], [7.42, 2.04, 6.62], [6.05, 4.39, 6.59], [4.7, 6.74, 6.62], [-6.19, 6.74, 6.58], [-0.75, 2.03, 6.61], [-0.76, 3.61, 8.79], [-2.1, 5.95, 8.84], [3.32, 1.25, 8.88], [1.96, 3.59, 8.89], [0.64, 5.95, 8.82], [-0.74, 8.27, 8.86], [4.69, 3.58, 8.83], [3.34, 5.91, 8.88], [1.98, 8.27, 8.83], [7.42, 3.61, 8.81], [6.08, 5.96, 8.8], [-4.82, 5.96, 8.79], [0.6, 1.26, 8.78], [0.5, 2.83, 11.0], [-0.67, 5.23, 10.96], [-2.1, 7.56, 11.04], [3.35, 2.82, 11.03], [1.98, 5.16, 11.02], [0.64, 7.51, 11.04], [6.08, 2.81, 10.94], [4.82, 5.14, 10.99], [3.37, 7.49, 10.96], [8.76, 2.77, 10.94], [-2.11, 2.5, 11.73], [-3.57, 5.29, 11.01], [1.89, 0.52, 10.97], [-2.13, 7.58, 13.01], [1.95, 5.16, 12.97], [0.37, 0.22, 12.67], [5.72, 5.17, 12.91], [0.68, 7.49, 13.01], [3.38, 2.82, 12.98], [4.82, 7.62, 12.76], [-0.44, 2.68, 12.92], [0.98, 6.13, 13.85], [4.36, 1.87, 13.86], [5.42, 6.53, 13.84], [-0.1, 1.32, 13.8], [5.69, 2.7, 14.29], [1.76, 6.5, 15.22], [1.15, 1.73, 14.69], [-2.91, 4.84, 14.69], [-0.36, 5.33, 14.29], [3.66, 1.43, 15.26], [4.3, 5.98, 14.82], [8.22, 3.1, 14.7], [6.8, 2.86, 15.44], [3.12, 5.95, 15.89], [2.17, 1.22, 15.81], [-1.48, 5.11, 15.41], [6.78, 1.55, 16.37], [2.94, 4.44, 16.42], [-4.92, 6.74, 16.18], [-1.21, 3.77, 16.29], [-1.45, 6.36, 16.44], [1.91, 2.11, 17.13], [3.51, 6.91, 17.12], [6.56, 4.15, 16.4], [-0.65, 7.47, 17.32], [2.42, 3.54, 17.66], [3.99, 8.39, 17.5], [7.41, 5.21, 17.29], [-1.73, 8.09, 18.35], [1.2, 4.29, 18.41], [2.74, 9.23, 18.05], [6.37, 6.09, 18.16], [0.6, 6.82, 18.13], [3.66, 3.26, 18.66], [-4.39, 5.97, 18.65], [-1.1, 2.15, 18.31], [1.22, 5.74, 19.15], [4.45, 2.08, 19.41], [-3.53, 4.78, 19.33], [9.18, 3.34, 19.1], [5.65, 2.81, 20.18], [2.75, 5.94, 19.62], [0.98, 1.55, 19.84], [-2.21, 5.45, 19.95], [0.33, 5.76, 20.48], [3.48, 1.35, 20.49], [5.13, 6.45, 20.51], [8.23, 2.73, 20.24], [-2.07, 4.49, 12.09]], "top_of_the_easiest_route_A": [[-5.23, 6.78, 23.82], [-0.68, 2.0, 0.01], [-2.09, 4.31, 0.05], [-2.53, 6.75, 23.87], [1.99, 2.03, 0.01], [0.62, 4.4, 0.06], [-0.79, 6.67, 0.04], [4.71, 2.02, 0.02], [4.2, 4.46, 23.78], [2.86, 6.81, 23.87], [7.37, 2.01, 0.01], [6.94, 4.45, 23.86], [4.71, 6.74, 0.04], [6.92, 3.02, 21.11], [3.66, 5.94, 20.97], [1.98, 1.24, 21.06], [-1.11, 5.53, 21.12], [6.95, 1.86, 22.28], [3.87, 4.54, 21.79], [-5.1, 6.9, 21.82], [-1.07, 4.18, 21.99], [-1.36, 6.79, 22.16], [1.69, 2.42, 22.22], [2.85, 6.95, 21.95], [6.92, 4.42, 21.89], [-4.8, 5.96, 2.13], [0.65, 1.23, 2.19], [-0.71, 3.58, 2.2], [-2.08, 5.93, 2.21], [3.36, 1.25, 2.13], [2.03, 3.6, 2.18], [0.65, 5.96, 2.13], [-0.71, 8.3, 2.23], [4.71, 3.6, 2.12], [3.35, 5.96, 2.15], [2.01, 8.32, 2.12], [7.45, 3.61, 2.11], [6.07, 5.94, 2.17], [-3.41, 5.16, 4.38], [-4.77, 7.5, 4.37], [0.68, 2.8, 4.4], [-0.69, 5.15, 4.38], [-2.04, 7.51, 4.41], [3.39, 2.8, 4.37], [2.04, 5.15, 4.38], [0.67, 7.5, 4.38], [6.11, 2.8, 4.39], [4.75, 5.14, 4.39], [3.39, 7.49, 4.4], [8.83, 2.8, 4.37], [-2.05, 2.8, 4.36], [-2.02, 4.36, 6.62], [-3.38, 6.71, 6.61], [2.06, 2.01, 6.6], [0.69, 4.37, 6.61], [-0.66, 6.73, 6.61], [4.77, 2.0, 6.61], [3.42, 4.37, 6.61], [2.04, 6.71, 6.61], [7.48, 2.01, 6.6], [6.13, 4.37, 6.59], [4.78, 6.72, 6.6], [-6.1, 6.7, 6.58], [-0.67, 2.0, 6.62], [-0.64, 3.56, 8.81], [-1.99, 5.92, 8.88], [3.45, 1.24, 8.83], [2.08, 3.59, 8.84], [0.72, 5.93, 8.85], [-0.64, 8.26, 8.86], [4.8, 3.58, 8.82], [3.45, 5.91, 8.86], [2.07, 8.26, 8.84], [7.52, 3.57, 8.82], [6.18, 5.92, 8.85], [-4.73, 5.94, 8.75], [0.71, 1.23, 8.79], [0.76, 2.81, 10.99], [-0.67, 5.09, 11.01], [-1.99, 7.51, 11.05], [3.48, 2.81, 10.98], [2.12, 5.21, 11.01], [0.71, 7.51, 11.04], [6.18, 2.79, 10.95], [4.89, 5.14, 11.01], [3.51, 7.52, 10.96], [8.91, 2.76, 10.93], [-1.95, 2.72, 11.08], [-3.38, 5.2, 10.99], [2.08, 0.47, 10.91], [-2.06, 7.62, 13.01], [2.06, 5.26, 12.96], [-0.14, 0.28, 12.81], [5.17, 5.22, 12.93], [0.7, 7.48, 13.0], [3.37, 2.82, 12.9], [4.81, 7.76, 12.68], [-1.69, 2.42, 13.08], [1.01, 6.13, 13.86], [4.25, 1.86, 13.86], [5.29, 6.6, 13.79], [-0.66, 1.4, 13.87], [5.47, 2.73, 14.49], [1.74, 6.52, 15.24], [0.7, 1.84, 14.64], [-2.87, 4.88, 14.42], [-0.33, 5.33, 14.3], [3.31, 1.37, 15.06], [4.34, 6.29, 15.03], [8.03, 2.99, 15.02], [6.57, 2.82, 15.66], [3.09, 6.05, 15.98], [1.82, 1.28, 15.66], [-1.54, 5.05, 15.33], [6.55, 1.46, 16.49], [2.97, 4.51, 16.45], [-5.17, 6.8, 16.12], [-1.39, 3.66, 16.17], [-1.56, 6.24, 16.44], [1.76, 2.19, 16.99], [3.35, 6.99, 17.26], [6.36, 4.09, 16.65], [-0.78, 7.31, 17.38], [2.42, 3.52, 17.61], [3.88, 8.48, 17.51], [7.3, 5.23, 17.33], [-1.81, 7.9, 18.48], [1.22, 4.24, 18.43], [2.65, 9.35, 18.06], [6.31, 6.22, 18.13], [0.54, 6.7, 18.11], [3.65, 3.12, 18.56], [-4.46, 6.07, 18.64], [-1.17, 2.28, 18.4], [1.21, 5.68, 19.16], [4.45, 2.02, 19.42], [-3.59, 4.88, 19.32], [9.15, 3.45, 19.12], [5.67, 2.78, 20.14], [2.74, 5.9, 19.63], [1.0, 1.6, 19.83], [-2.24, 5.48, 19.98], [0.34, 5.73, 20.49], [3.49, 1.37, 20.56], [5.1, 6.5, 20.5], [8.26, 2.78, 20.28], [0.44, 3.45, 12.61]]}, "notes_on_the_results": {"doubts": ["For O as an interstitial, at the interface: the host can rebuild around it into a structure that is 0.37 eV lower in r²SCAN, at the relaxations' settings. That was set aside, so its forms here are only metastable, and a route through rebuilt ones might have a lower top.", "For O as an interstitial, at the interface: its highest hop along [-101] moves 6 atoms at once, by 7.5 Å in all, in a cell only 9.8 Å wide, so its barrier may depend on that width.", "For O as an interstitial, at the interface: its highest hop along [1-21] moves 6 atoms at once, by 7.5 Å in all, in a cell only 9.8 Å wide, so its barrier may depend on that width."]}, "run_times": ["search for forms and paths on the learned potential PET-MAD, 17 runs (108 to 147 atoms): 3 to 1,116 s each on 8 vCPUs (AMD EPYC, Intel Xeon).", "search for forms and paths on the learned potential PET-MAD (147 atoms): 7,339 s on 16 vCPUs (AMD EPYC).", "r²SCAN relaxations of forms, paths and saddles in the DFT code, 31 runs (146 to 147 atoms): 135 to 5,649 s each on 16 vCPUs (AMD EPYC, AMD EPYC 9755, Intel Xeon, Intel Xeon 6975P-C, Intel Xeon Platinum 8259CL).", "r²SCAN single point, with a search for lower electronic states, in the DFT code, 13 runs (109 to 147 atoms): 42 to 74 s each on one H100.", "PBEsol stresses of the perfect crystal, for its lattice, in the DFT code (1 atoms): 5 s on 16 vCPUs (AMD EPYC).", "PBEsol single point, with a search for lower electronic states, in the DFT code, 4 runs (108 to 147 atoms): 24 to 28 s each on one H100.", "RPBE stresses of the perfect crystal, for its lattice, in the DFT code (1 atoms): 5 s on 16 vCPUs (AMD EPYC).", "RPBE single point, with a search for lower electronic states, in the DFT code, 4 runs (108 to 147 atoms): 25 to 34 s each on one H100.", "r²SCAN single point, with a search for lower electronic states, in the DFT code, 2 runs (108 to 147 atoms): 643 to 1,438 s each on 16 vCPUs (Intel Xeon 6975P-C).", "r²SCAN single point, with a search for lower electronic states, in the DFT code, 2 runs (108 to 146 atoms): 48 to 49 s each on one H200.", "PBEsol single point, with a search for lower electronic states, in the DFT code, 2 runs (108 to 146 atoms): 22 s each on one H200.", "RPBE single point, with a search for lower electronic states, in the DFT code, 2 runs (108 to 146 atoms): 22 to 29 s each on one H200.", "r²SCAN relaxations of forms, paths and saddles in the DFT code, 5 runs (108 to 109 atoms): 278 to 2,405 s each on 8 vCPUs (AMD EPYC, Intel Xeon).", "PBEsol single point, with a search for lower electronic states, in the DFT code, 2 runs (109 atoms): 147 to 233 s each on 16 vCPUs (AMD EPYC 9755, Intel Xeon).", "RPBE single point, with a search for lower electronic states, in the DFT code, 2 runs (109 atoms): 209 to 275 s each on 16 vCPUs (AMD EPYC 9755, Intel Xeon)."]}